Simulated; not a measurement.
{"formula": "Sr2SnS4", "space_group": "Pnma", "property": "band gap", "method": {"name": "HSE06, without phonons or spin–orbit coupling, but for the values that name the coupling", "program": "dft", "known_error": "In our tests on 150 semiconductors to which it gave 1 to 4 eV, HSE06 missed the measured gap by 0.3 eV on average, and was up to about 1 eV too narrow in ionic ones."}, "notes": ["The change that spin–orbit coupling makes to the gap is from HSE06 made self-consistent with it."], "values": {"band_gap_eV": 3.55, "gap_type": "direct", "valence_top_at": "Γ", "conduction_bottom_at": "Γ", "least_direct_gap_eV": 3.55, "band_gap_with_spin_orbit_eV": 3.53, "least_direct_gap_with_spin_orbit_eV": 3.53}, "structure": {"cell": {"a": 14.446, "b": 8.673, "c": 6.719}, "sites": [["Sr", "4a", 0, 0, 0], ["Sr", "4c", 0.2249, 0.25, 0.4839], ["Sn", "4c", 0.4049, 0.25, 0.9131], ["S", "4c", 0.058, 0.25, 0.7305], ["S", "4c", 0.4072, 0.25, 0.2661], ["S", "8d", 0.1702, 0.5337, 0.2571]], "relaxed_in": "r²SCAN+rVV10", "starting_structure": "a guess, made by putting other elements into another crystal's structure, and relaxing or resizing it with learned potentials"}, "ground_state": {"method": "r²SCAN+rVV10", "program": "dft", "energy_above_hull_meV_per_atom": 22, "band_gap_eV": 2.88, "band_gap_with_spin_orbit_eV": 2.86, "magnetic_order": "none"}, "run_times": {"this_property": ["HSE06 single point with band energies (28 atoms, 12 k-points, bands at 8 k-points): 34 s on 32 vCPUs (AMD EPYC).", "HSE06 single point (28 atoms, 6 k-points): 15 s on 32 vCPUs (AMD EPYC).", "HSE06+SOC single point (28 atoms, 6 k-points): 43 s on 32 vCPUs (AMD EPYC).", "Together these used 49 vCPU-minutes."]}}